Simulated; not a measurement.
{"series": "The size of Ge on a site of Al in crystals with a gap, at the charge +1", "what_changes": "the host", "about": "These values are gathered from the members' own records, and the series may have further members that aren't given here. A pair of members is compared in the methods that have both. The methods disagree on it if two put it in opposite orders, each by more than any stated margin, and it's otherwise too close to tell if one is within that margin. Signs are counted likewise. A percentage is null where the mean size is within the margin. Agreement between methods doesn't show that they're right.", "quantities": [{"quantity": "the relaxation volume with the Fermi level tied to the conduction band's edge, in Å³", "methods_and_checks": ["Plane-wave PAW DFT, from supercells' stresses, with each method on its own lattice. Against measurements, and as a share of their mean size, HSE06 missed the volumes of 12 dopants in Si, Ge, GaAs and diamond by 20% on average, the pressure shifts of 16 levels in Si, Ge, GaAs and InP by 19%, and the traceless dipoles of 6 defects in Si and diamond by 26%, with every clear sign right. Most of those levels' shifts are largely the band's own. No other host was checked, and so no oxide or nitride."], "members": [{"member": "rhombohedral LaAlO3", "HSE06": 0.2, "DD-r²SCAN": 0.0, "r²SCAN": 0.7}, {"member": "wurtzite AlN", "HSE06": 7.6, "DD-r²SCAN": 7.5, "r²SCAN": 7.5}, {"member": "zinc-blende AlAs", "HSE06": -3.4, "DD-r²SCAN": -3.2, "r²SCAN": -2.9}, {"member": "α-Al2O3", "HSE06": 9.9, "DD-r²SCAN": 9.4, "r²SCAN": 9.8}], "agreement": {"margin": 0.7, "all methods": {"on_each_member's_sign": {"agree": 3, "disagree": 0, "too_close_to_tell": 1}, "on_each_pair's_order": {"agree": 6, "disagree": 0}}, "DD-r²SCAN against HSE06": {"on_each_member's_sign": {"agree": 3, "disagree": 0, "too_close_to_tell": 1}, "on_each_pair's_order": {"agree": 6, "disagree": 0}, "mean_difference": -0.15, "mean_absolute_difference_as_percent_of_the_mean_size": 4.7, "mean_absolute_difference_in_changes_between_members_as_percent_of_their_mean_size": 4.7}, "r²SCAN against HSE06": {"on_each_member's_sign": {"agree": 3, "disagree": 0, "too_close_to_tell": 1}, "on_each_pair's_order": {"agree": 6, "disagree": 0}, "mean_difference": 0.2, "mean_absolute_difference_as_percent_of_the_mean_size": 5.7, "mean_absolute_difference_in_changes_between_members_as_percent_of_their_mean_size": 5.1}}}]}